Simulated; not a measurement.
{"title": "Diffusion of Br through Ni₃Si, as an interstitial", "series": ["Br in silicides, between the sites", "Light impurities in Ni₃Si, between the sites"], "method": "Plane-wave PAW DFT in VASP 6.6.1, in a neutral periodic cell of the ideal crystal, of fixed size, with no spin–orbit coupling. The supercells have no spin, though PBEsol tested the guest's main structures for a moment. The learned potentials PET-MAD-S 1.6 and PET-OMat-S 1.0 proposed structures and shaped the optimiser's steps, and give none of the values. r²SCAN relaxed them with quicker settings: a coarse 2×2×2 k-mesh, a smearing of 0.2 eV, a cutoff of 400 eV, and softer PAW datasets, some with fewer semicore shells. Those also gave the guest's force constants, by central differences with the host held still. Its final energies are single points at 500 eV, with the recommended or harder datasets, on a 6×6×6 mesh in the coarse mesh's density (Harris's energy), extrapolated from a smearing of 0.1 eV to none. For those each structure was given any symmetry that it had within 0.1 Å, and stretched to those datasets' lattice, which was relaxed at 800 eV. r²SCAN+rVV10, PBEsol and RPBE gave single points at those structures on the coarse mesh, stretched to each one's own lattice (for r²SCAN+rVV10 only to first order, by the pressure), and take r²SCAN's correction for the mesh and its force constants. Each relaxed its own gases and elements.", "search": "Between them the potentials found 30 forms and tried 186 paths. r²SCAN's runs on those that could matter numbered 73 for single points, 1 for relaxations and 6 for searches for saddles. Each new saddle that converged was followed down to its ends. Twenty random cases were searched again, harder and from another seed but with the same potentials. They gave no path that was over 0.02 eV (1%) lower. The guest may push out a host atom that stays near, but the crystal has no other defect. In a real film, grain boundaries are often much faster than the lattice.", "definitions": "A migration barrier is the highest saddle of the lowest path found on which the guest can travel without end in those directions, over its lowest form. Directions are on the conventional cell's three axes. The diffusivity is a lone interstitial's, from harmonic transition-state theory for each hop found, summed over the crystal's network of them. It counts only the guest's own vibrations, and leaves out the host's, tunnelling, recrossing, expansion, melting and changes of phase. The theory fails where a barrier is under a few kT, and an error of 0.1 eV is 0.75 decades at 400 °C. The activation energy and D₀ are those of the tangent to ln D against 1/kT. The permeability is the interstitials' steady flux times a film's thickness, with 1 bar of each named gas on one side and no guest on the other. It assumes a dilute solution, surfaces in equilibrium with the gases, and that no compound of the guest forms, so under a reactive gas it's only a coefficient, to be scaled down to the guest's real activity. A relaxation volume is the defect's swelling of the crystal at a fixed shape: the rise in the cell's pressure times its volume, over the bulk modulus for an even scaling of the perfect crystal. A free crystal's can differ much where the crystal is anisotropic or its atoms shift under pressure, and a small one even in sign. The strain energy is roughly what the even swelling would release, and hasn't been taken off.", "known_errors": "We found no sound measurement for this sort of guest and host, so these values are unchecked. In tests, a still finer mesh moved barriers by up to 0.04 eV (3%) in eight cases, harder datasets at 600 eV by up to 0.01 eV (1%) in six, and a self-consistent density by as much in five. The fine mesh's own correction can be 0.2 eV (about 10%), so the path that the coarse one chose may not be quite the lowest. The cell's size wasn't tested. Relaxation volumes come from the coarse mesh, and were up to 12% off for five interstitials, and probably about 20% for copper's vacancy, though one doubtful test gave 50%. A hop that seemed to lie well under the highest had only one single point, which can miss its top.", "doubts": ["Some of these results are doubtful; see the notes after them."], "host": {"name": "Ni₃Si", "structure": "Cu₃Au type", "space_group": "Pm-3m (221)", "r²SCAN lattice constants, Å": [3.466, 3.466, 3.466], "r²SCAN bulk modulus, under a uniform stretch with no relaxation, GPa": 239, "supercell": "108 sites, about 10 Å or more from their images", "formation energy, eV per atom": {"r²SCAN": -0.44, "r²SCAN+rVV10": -0.46, "PBEsol": -0.53, "RPBE": -0.43}, "r²SCAN mean Bader charges, e": {"Ni": -0.16, "Si": 0.47}}, "traps": "In r²SCAN, the Ni vacancy binds this guest by 4.55 eV. That vacancy isn't a plain one: with the guest a host atom takes another element's site. In r²SCAN, the Si vacancy binds this guest by 6.63 eV. With vacancies in equilibrium, r²SCAN has at most about 10^-22 of the guests as interstitials at 400 °C. So a measured diffusivity would be that much lower, unless the guest moves faster with vacancies, which wasn't calculated. Such traps lower the effective diffusivity, but not the steady permeation by interstitials.", "values": {"migration barrier in all three dimensions, eV": {"static": {"r²SCAN": 0.72, "r²SCAN+rVV10": 0.75, "PBEsol": 0.59, "RPBE": 0.52}, "with zero-point energies": {"r²SCAN": 0.72, "r²SCAN+rVV10": 0.75, "PBEsol": 0.59, "RPBE": 0.52}}, "agreement": "r²SCAN, r²SCAN+rVV10, PBEsol and RPBE put the lowest static barrier from 0.52 to 0.75 eV, a spread of 32% of r²SCAN's value.", "diffusivity": {"log₁₀ D, with D in m²/s": {"100 °C": {"r²SCAN": -17.6, "r²SCAN+rVV10": -18.0, "PBEsol": -15.8, "RPBE": -14.9}, "400 °C": {"r²SCAN": -13.3, "r²SCAN+rVV10": -13.5, "PBEsol": -12.3, "RPBE": -11.8}, "800 °C": {"r²SCAN": -11.3, "r²SCAN+rVV10": -11.4, "PBEsol": -10.7, "RPBE": -10.4}}, "activation energy at 400 °C, eV": {"r²SCAN": 0.71, "r²SCAN+rVV10": 0.75, "PBEsol": 0.58, "RPBE": 0.51}, "log₁₀ D₀ at 400 °C, with D₀ in m²/s": {"r²SCAN": -7.9, "r²SCAN+rVV10": -7.9, "PBEsol": -7.9, "RPBE": -8.0}}, "log₁₀ of the permeability, in atoms m⁻¹ s⁻¹": {"under Br₂": {"100 °C": {"r²SCAN": -97.5, "r²SCAN+rVV10": -97.4, "PBEsol": -90.4, "RPBE": -87.3}, "400 °C": {"r²SCAN": -46.3, "r²SCAN+rVV10": -46.2, "PBEsol": -42.3, "RPBE": -40.6}, "800 °C": {"r²SCAN": -22.5, "r²SCAN+rVV10": -22.4, "PBEsol": -20.0, "RPBE": -19.0}}, "under HBr and H₂": {"100 °C": {"r²SCAN": -105.2, "r²SCAN+rVV10": -105.0, "PBEsol": -97.9, "RPBE": -94.1}, "400 °C": {"r²SCAN": -50.7, "r²SCAN+rVV10": -50.6, "PBEsol": -46.7, "RPBE": -44.6}, "800 °C": {"r²SCAN": -25.4, "r²SCAN+rVV10": -25.3, "PBEsol": -22.9, "RPBE": -21.6}}}}, "the lowest form, in r²SCAN": {"form": "The guest is on a site of Si, 0.4 Å from its centre. Site with no atom of its own within 0.7 Å: Ni (2.7 Å from the guest). An atom of Si (3.0 Å from the guest) stands on a site of Ni. An atom of Ni (2.2 Å from the guest) lies off the sites, or shares one. An atom of Ni (3.4 Å from the guest) lies off the sites, or shares one.", "guest's nearest atoms' distances, Å": {"Ni": [2.21, 2.3, 2.35, 2.36, 2.38, 2.52, 2.53, 2.6, 2.64, 2.86]}, "guest's Bader charge, e": -0.37, "guest's Bader volume, Å³": 14.5, "quanta of the guest's vibrations, meV": [19, 21, 30], "relaxation volume, Å³": 28.9, "strain energy of the fixed cell, eV": 0.56, "atoms around the guest (x y z from it, Å)": "Ni 0.57 0.08 -2.13; Ni 0.00 -1.77 1.47; Ni -1.88 0.10 1.41; Ni 1.83 0.09 1.49; Ni -0.01 1.90 1.43; Ni 1.83 -1.68 -0.45; Ni -1.82 -1.71 -0.40; Ni 1.75 1.87 -0.44; Ni -1.77 1.92 -0.40; Ni -1.81 0.09 -2.21; Ni -0.09 -2.05 -2.16; Si -0.17 2.05 -2.17; Si -0.03 0.09 3.13; Ni 2.65 0.11 -2.09; Si 0.00 -3.41 -0.33"}, "the highest saddle for travel in all three dimensions, in r²SCAN": {"on a hop in which": "an atom of Ni moves 0.89 Å, the guest moves 0.87 Å and an atom of Ni moves 0.81 Å", "form": "The guest lies 1.07 Å from the nearest site, which is one of Ni. Sites with no atom of their own within 0.7 Å: Ni (1.1 Å from the guest), Ni (3.4 Å from the guest). An atom of Ni (2.1 Å from the guest) lies off the sites, or shares one. An atom of Ni (4.1 Å from the guest) lies off the sites, or shares one.", "guest's nearest atoms' distances, Å": {"Ni": [2.11, 2.11, 2.14, 2.31, 2.31, 2.62], "Si": [2.56]}, "guest's Bader charge, e": -0.36, "guest's Bader volume, Å³": 14.1, "quanta of the guest's vibrations, meV": [20, 32, 41], "relaxation volume, Å³": 32.8, "strain energy of the fixed cell, eV": 0.71, "atoms around the guest (x y z from it, Å)": "Ni -1.52 1.42 -0.34; Ni 1.02 -1.71 -0.70; Ni 1.23 0.44 1.69; Ni 0.83 0.36 -2.12; Ni 0.86 2.12 -0.32; Si -1.14 -1.62 1.62; Ni 2.57 0.32 -0.35; Si -1.06 -1.58 -2.17; Si -1.01 2.19 1.70; Ni -2.65 -1.42 -0.29; Ni -2.77 0.33 1.44; Ni -0.96 0.28 3.09; Si 2.52 -1.53 1.46; Si -0.94 2.15 -2.30; Ni -0.96 -3.13 -0.32; Ni -2.76 0.29 -2.03; Ni 0.73 -3.11 1.41"}, "path": {"about": "These hops can be repeated without end, with any steps between forms that differ by under 0.35 Å, which are taken to have no barrier and aren't listed. Energies here are r²SCAN's with the quicker settings, which can be 0.1 eV or more off, over form A, which is the lowest. A form with no energy wasn't fully relaxed in DFT, and its shape may be a learned potential's. A is in none of these hops, so the barrier includes their forms' height over it, and reaching them from A may cost more.", "forms": {"A": {"energy, eV": 0.0, "form": "The guest is on a site of Si, 0.4 Å from its centre. Site with no atom of its own within 0.7 Å: Ni (2.7 Å from the guest). An atom of Si (3.0 Å from the guest) stands on a site of Ni. An atom of Ni (2.2 Å from the guest) lies off the sites, or shares one. An atom of Ni (3.4 Å from the guest) lies off the sites, or shares one.", "guest's nearest atoms' distances, Å": {"Ni": [2.21, 2.3, 2.35, 2.36, 2.38, 2.52, 2.53, 2.6, 2.64, 2.86]}}, "B": {"energy, eV": null, "form": "The guest lies 1.26 Å from the nearest site, which is one of Ni. Sites with no atom of their own within 0.7 Å: Ni (1.3 Å from the guest), Ni (1.3 Å from the guest). An atom of Ni (2.1 Å from the guest) lies off the sites, or shares one. An atom of Ni (2.1 Å from the guest) lies off the sites, or shares one.", "guest's nearest atoms' distances, Å": {"Ni": [2.1, 2.1, 2.39, 2.4, 2.44, 2.45], "Si": [2.42, 2.42]}}, "C": {"energy, eV": null, "form": "The guest is on a site of Ni, 0.6 Å from its centre. Site with no atom of its own within 0.7 Å: Ni (3.0 Å from the guest). An atom of Ni (2.2 Å from the guest) lies off the sites, or shares one. An atom of Ni (3.8 Å from the guest) lies off the sites, or shares one.", "guest's nearest atoms' distances, Å": {"Ni": [2.16, 2.21, 2.26, 2.26, 2.37, 2.67], "Si": [2.65, 2.65]}}, "D": {"energy, eV": null, "form": "The guest lies 1.43 Å from the nearest site, which is one of Ni. Sites with no atom of their own within 0.7 Å: Ni (1.4 Å from the guest), Ni (1.4 Å from the guest), Ni (1.4 Å from the guest). An atom of Ni (2.1 Å from the guest) lies off the sites, or shares one. An atom of Ni (2.1 Å from the guest) lies off the sites, or shares one. An atom of Ni (2.1 Å from the guest) lies off the sites, or shares one.", "guest's nearest atoms' distances, Å": {"Ni": [2.09, 2.1, 2.1, 2.39, 2.39, 2.39], "Si": [2.52]}}}, "hops": [{"from": "B", "to": "C", "in which": "the guest moves 0.88 Å and an atom of Ni moves 0.87 Å", "top, eV": 0.6}, {"from": "C", "to": "D", "in which": "an atom of Ni moves 0.89 Å, the guest moves 0.87 Å and an atom of Ni moves 0.81 Å", "top, eV": 0.72}, {"from": "D", "to": "C", "in which": "an atom of Ni moves 0.89 Å, the guest moves 0.87 Å and an atom of Ni moves 0.81 Å", "top, eV": 0.72}, {"from": "C", "to": "B", "in which": "the guest moves 0.88 Å and an atom of Ni moves 0.87 Å", "top, eV": 0.6}, {"from": "B", "to": "B", "in which": "the guest moves 1.19 Å", "top, eV": 0.6}]}, "notes_on_the_results": {"doubts": ["The fixed cell holds 0.56 eV of strain with the lowest interstitial, and in a larger one its energy would probably be lower by half of that or more.", "The fixed cell holds 0.71 eV of strain with the highest saddle, and in a larger one its energy would probably be lower by half of that or more.", "At a limiting saddle it's mostly the host's atoms that move, so its prefactor assumes a quantum of 20 meV for them."]}, "run_times": ["a perfect crystal, relaxed in r²SCAN in VASP, 4 runs (1 to 4 atoms): 64 to 166 s each on 32 vCPUs (AMD EPYC, Intel Xeon).", "a perfect crystal, relaxed in PBEsol in VASP, 3 runs (1 to 4 atoms): 35 to 103 s each on 32 vCPUs (AMD EPYC, Intel Xeon).", "a perfect crystal, relaxed in RPBE in VASP, 3 runs (1 to 4 atoms): 33 to 78 s each on 32 vCPUs (AMD EPYC, Intel Xeon).", "a perfect crystal, relaxed in r²SCAN+rVV10 in VASP, 3 runs (1 to 4 atoms): 77 to 178 s each on 32 vCPUs (AMD EPYC, Intel Xeon).", "a reference gas, relaxed in r²SCAN in VASP, with its vibrations, 3 runs (2 atoms): 171 to 225 s each on 16 vCPUs (AMD EPYC).", "a reference gas, relaxed in PBEsol in VASP, with its vibrations, 3 runs (2 atoms): 78 to 195 s each on 16 vCPUs (AMD EPYC).", "a reference gas, relaxed in RPBE in VASP, with its vibrations, 3 runs (2 atoms): 80 to 177 s each on 16 vCPUs (AMD EPYC).", "a reference gas, relaxed in r²SCAN+rVV10 in VASP, with its vibrations, 3 runs (2 atoms): 389 to 766 s each on 16 vCPUs (AMD EPYC).", "single points in r²SCAN and r²SCAN+rVV10 in VASP, with Bader charges by critic2, and r²SCAN's levels on the fine mesh, 6 runs (108 to 109 atoms): 1,891 to 6,418 s each on 32 vCPUs (AMD EPYC).", "a PBEsol single point in VASP, on the coarse mesh, 6 runs (108 to 109 atoms): 539 to 871 s each on 16 vCPUs (AMD EPYC).", "a RPBE single point in VASP, on the coarse mesh, 6 runs (108 to 109 atoms): 456 to 919 s each on 16 vCPUs (AMD EPYC, Intel Xeon).", "a search for forms and paths with the learned potential PET-MAD-S 1.6, which only proposes structures (109 atoms): 1,830 s on 8 vCPUs (AMD EPYC).", "a search for forms and paths with the learned potential PET-OMat-S 1.0, which only proposes structures (109 atoms): 648 s on 8 vCPUs (AMD EPYC).", "the choice of the next runs, with any further paths from the learned potential PET-MAD-S 1.6, 11 runs: 6 to 202 s each on 4 vCPUs (AMD EPYC, Intel Xeon).", "a r²SCAN single point in VASP, to screen a proposed structure, 73 runs (109 atoms): 560 to 1,446 s each on 16 vCPUs (AMD EPYC, Intel Xeon).", "a r²SCAN relaxation in VASP, with the guest's force constants (109 atoms): 1,991 s on 32 vCPUs (AMD EPYC).", "a r²SCAN search for a saddle in VASP, with the guest's force constants and a descent to its ends, 6 runs (109 atoms): 2,467 to 13,052 s each on 32 vCPUs (AMD EPYC, Intel Xeon).", "PBEsol single points in VASP, with and without spin, 2 runs (109 atoms): 1,443 to 1,841 s each on 16 vCPUs (AMD EPYC)."]}